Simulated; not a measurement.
{"formula": "SmMo2O7F", "space_group": "P2/c", "property": "band gap", "method": {"name": "HSE06, without phonons or spin–orbit coupling", "program": "our DFT code"}, "notes": ["Real 4f levels can lie within the gap, and absorb light below it.", "Coordinates of k are in the reciprocal axes of the conventional cell.", "The remaining notes are on the crystal's structure and ground state.", "Sm is calculated as trivalent, with its 4f electrons held in the core, so their moment and levels are left out. Its PAW file is pslibrary's, regenerated with an added f projector that was set by agreement with VASP.", "Sm's empty 4f level may really lie below the conduction band, and narrow the gap."], "structure": {"cell": {"a": 4.415, "b": 6.697, "c": 11.402, "beta": 90.63}, "sites": [["Sm", "2e", 0, 0.1961, 0.25], ["Mo", "4g", 0.104, 0.3367, 0.5952], ["O", "2e", 0, 0.5595, 0.25], ["O", "4g", 0.0011, 0.3532, 0.4361], ["O", "4g", 0.0191, 0.0889, 0.6266], ["O", "4g", 0.4885, 0.3477, 0.5985], ["F", "2f", 0.5, 0.1986, 0.25]], "relaxed_in": "r²SCAN", "starting_structure": "a guess, made by putting other elements into another crystal's structure, and relaxing or resizing it with learned potentials"}, "values": {"band_gap_eV": 4.64, "gap_type": "direct", "valence_top_at": "zone-boundary point k = (0.5, 0.5, 0)", "conduction_bottom_at": "zone-boundary point k = (0.5, 0.5, 0)", "least_direct_gap_eV": 4.64}, "ground_state": {"method": "r²SCAN", "program": "our DFT code", "energy_above_hull_meV_per_atom": 13, "band_gap_eV": 3.55, "magnetic_order_without_4f_moments": "none"}, "notes_on_the_results": {"on_the_method": {"known_error": "In our tests on 35 oxides of early transition metals to which it gave over 4 eV, HSE06's gap was always wider than the measured one, mostly an edge of absorption, by 1.0 eV on average."}}, "run_times": {"this_property": ["Our DFT code, HSE06 single point with band energies (22 atoms, 20 k-points, bands at 7 k-points): 3.0 min on 16 vCPUs (Intel Xeon)."]}}